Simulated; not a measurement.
{"property": "wetting of a surface by a metal: the energies of its first pseudomorphic layers", "metal": "W", "substrate": "bare TiN(100)", "series": ["Whole layers on bare TiN(100), by the metal", "Whole layers of W, by the substrate"], "slab": "The slab was cut from the bulk crystal, with 8 atomic layers. The lowest 2 are held at the bulk's places. Its cell has 16 atoms. ", "method": "Plane-wave PAW DFT, with a dipole correction, a 16×16 k-mesh shifted off Γ and 0.15 eV of Gaussian smearing, from which the energies are extrapolated to none. r²SCAN+rVV10 (cutoff 510 eV) chose the structures. PBEsol (510 eV), rev-vdW-DF2 (510 eV) and RPBE (510 eV) relaxed those again wherever they give a value, with no wider search. All are on r²SCAN+rVV10's lattice. In the DFT code each final energy had a search for lower electronic states with collinear spins, which doesn't try every magnetic order. There is no spin–orbit, zero-point or thermal term, and no vibrations were calculated. The free atom is in each method's lowest state, which needn't be the real atom's.", "search": "Each layer has one atom in the face's smallest cell. It was relaxed from several symmetric places on each of the lowest stacks so far. Each method then relaxed the best again from a shifted start with no symmetry, while the other places may be saddles. The face's smallest cell allows nothing with a longer period, such as a slightly denser or looser layer, a dislocation, a ripple, or an alloy or antiferromagnetic order within a layer, any of which could lie lower. The clean face is unreconstructed too, which favours wetting where the real one reconstructs.", "definitions": "A layer's energy is the best stack's with it less the best without it, for each atom, over the unstrained bulk metal. If the first is negative, a whole layer is lower than large islands on this bare surface, so the metal wets it in equilibrium. If it's positive, this pseudomorphic layer alone doesn't wet.", "known_errors": "This method missed our own mark against measurements. In r²SCAN+rVV10 the first layer's sign gave the observed growth in 29 of 35 pairs, and wrongly said 'wets' in 1 and 'does not wet' in 5, while guessing that metals alone are wetted gets 29. Most of the latter misses are cobalt's. Real growth needn't be in equilibrium, and no nitride or carbide was among those pairs. On twelve of their own faces, metals' layers, which should be zero, were within 0.04 eV of it (about 1% of their cohesive energies). The smallest cell can hold a layer that isn't stable. ", "layers'_energies_over_the_bulk_metal_eV": {"layer 1": {"r²SCAN+rVV10": 2.2, "PBEsol": 2.07, "rev-vdW-DF2": 1.98, "RPBE": 2.07}, "layer 2": {"r²SCAN+rVV10": -0.02, "PBEsol": -0.08, "rev-vdW-DF2": -0.04, "RPBE": 0.04}, "layer 3": {"r²SCAN+rVV10": 0.38, "PBEsol": 0.33, "rev-vdW-DF2": 0.35, "RPBE": 0.39}}, "agreement_on_the_sign": {"layer 1": "all 4 methods agree", "layer 2": "too close to tell, as a value is within 0.04 eV of zero", "layer 3": "all 4 methods agree"}, "first_layer's_change_of_the_surface_energy_J_per_m2": {"r²SCAN+rVV10": 3.96, "PBEsol": 3.72, "rev-vdW-DF2": 3.55, "RPBE": 3.72}, "first_layer's_binding_against_free_atoms_eV": {"r²SCAN+rVV10": 6.15, "PBEsol": 7.07, "rev-vdW-DF2": 6.76, "RPBE": 5.58}, "free_atom's_unpaired_electrons": {"r²SCAN+rVV10": 6.0, "PBEsol": 6.0, "rev-vdW-DF2": 6.0, "RPBE": 6.0}, "bulk_metal_cohesive_energy_eV": {"r²SCAN+rVV10": 8.35, "PBEsol": 9.14, "rev-vdW-DF2": 8.73, "RPBE": 7.66}, "in_r²SCAN+rVV10": {"surface_cell_ang": [[2.485, -1.657], [1.657, 2.485]], "bulk_metal": "bcc, with a = 3.162 Å", "principal_strains_of_the_layers_percent": {"against its own bcc (100)": [-5.5, -5.5]}, "clean_slab": {"work_function_eV": 2.85}, "with 1 layer": {"neighbours_beneath_from_the_first_layer_up": ["1 N at 2.00 Å, and straight above N at a depth of 2.00 Å"], "top_layer's_other_places_over_this_one_eV": {"2 N at 2.23 Å and 2 Ti at 2.54 Å": 1.4, "1 Ti at 2.55 Å": 1.88}, "bader_charges_from_the_first_layer_up_e": [0.09], "Hirshfeld_moments_from_the_first_layer_up_muB": [0.0], "top_layer's_d_band_centre_within_-10_to_8_eV_of_the_Fermi_level_eV": 0.02, "work_function_eV": 4.84, "atoms_ang": ["Ti 0.000 0.000 2.000", "N 2.071 0.414 2.000", "N 0.000 0.000 4.112", "Ti 2.071 0.414 4.112", "Ti -0.001 0.001 6.226", "N 2.070 0.415 6.232", "N -0.002 0.001 8.332", "Ti 2.069 0.416 8.353", "Ti -0.003 0.002 10.456", "N 2.068 0.416 10.448", "N -0.004 0.002 12.574", "Ti 2.068 0.417 12.540", "Ti -0.004 0.003 14.686", "N 2.067 0.417 14.674", "Ti 2.066 0.418 16.774", "N -0.005 0.003 16.761", "W -0.005 0.004 18.760"]}, "with 2 layers": {"neighbours_beneath_from_the_first_layer_up": ["1 N at 2.11 Å, and straight above N at a depth of 2.11 Å", "4 W at 2.60 Å, and straight above Ti at a depth of 3.47 Å"], "bader_charges_from_the_first_layer_up_e": [0.09, -0.08], "Hirshfeld_moments_from_the_first_layer_up_muB": [0.0, 0.0], "top_layer's_d_band_centre_within_-10_to_8_eV_of_the_Fermi_level_eV": 0.2, "work_function_eV": 4.29, "atoms_ang": ["Ti 0.000 0.000 2.000", "N 2.071 0.414 2.000", "N 0.000 0.000 4.112", "Ti 2.071 0.414 4.112", "Ti 0.002 -0.001 6.222", "N 2.073 0.413 6.230", "N 0.003 -0.002 8.329", "Ti 2.074 0.413 8.350", "Ti 0.004 -0.002 10.457", "N 2.075 0.412 10.440", "N 0.005 -0.003 12.578", "Ti 2.076 0.412 12.522", "Ti 0.006 -0.003 14.683", "N 2.077 0.411 14.682", "Ti 2.076 0.412 16.859", "N 0.005 -0.003 16.704", "W 0.005 -0.003 18.817", "W 2.077 0.412 20.327"]}, "with 3 layers": {"neighbours_beneath_from_the_first_layer_up": ["1 N at 2.08 Å, and straight above N at a depth of 2.08 Å", "4 W at 2.66 Å, and straight above Ti at a depth of 3.57 Å", "3 W at 2.66 Å and 1 W at 2.67 Å, and straight above W at a depth of 3.25 Å"], "bader_charges_from_the_first_layer_up_e": [0.05, 0.07, -0.09], "Hirshfeld_moments_from_the_first_layer_up_muB": [0.03, 0.0, 0.39], "top_layer's_d_band_centre_within_-10_to_8_eV_of_the_Fermi_level_eV": 0.04, "work_function_eV": 4.49, "atoms_ang": ["Ti 0.000 0.000 2.000", "N 2.071 0.414 2.000", "N 0.000 0.000 4.112", "Ti 2.071 0.414 4.112", "Ti 0.000 0.000 6.216", "N 2.071 0.414 6.233", "N 0.000 0.000 8.323", "Ti 2.072 0.414 8.356", "Ti 0.000 0.000 10.452", "N 2.072 0.414 10.439", "N 0.000 0.000 12.576", "Ti 2.072 0.414 12.513", "Ti 0.000 0.000 14.686", "N 2.071 0.414 14.672", "Ti 2.071 0.414 16.843", "N 0.000 0.000 16.707", "W 0.000 0.000 18.784", "W 2.072 0.414 20.408", "W 4.144 0.828 22.032"]}}, "run_times": ["r²SCAN+rVV10 relaxation of a clean slab (16 atoms): 395 s on 16 vCPUs (Intel Xeon).", "r²SCAN+rVV10 relaxation of whole layers, with the search for lower states, in the DFT code, 6 runs (17 to 18 atoms): 673 to 1,340 s each on 8 vCPUs (AMD EPYC, Intel Xeon).", "r²SCAN+rVV10 relaxation of whole layers from a shifted start, with no symmetry, in the DFT code, 4 runs (17 to 18 atoms): 222 to 510 s each on 8 vCPUs (AMD EPYC, Intel Xeon).", "PBEsol relaxation of a clean slab (16 atoms): 13 s on 16 vCPUs (AMD EPYC).", "PBEsol relaxation of whole layers, with the search for lower states, in the DFT code, 3 runs (17 to 19 atoms): 122 to 250 s each on 16 vCPUs (AMD EPYC, Intel Xeon).", "PBEsol relaxation of whole layers from a shifted start, with no symmetry, in the DFT code, 3 runs (17 to 19 atoms): 51 to 258 s each on 16 vCPUs (AMD EPYC, Intel Xeon).", "rev-vdW-DF2 relaxation of a clean slab (16 atoms): 37 s on 16 vCPUs (Intel Xeon).", "rev-vdW-DF2 relaxation of whole layers, with the search for lower states, in the DFT code, 3 runs (17 to 19 atoms): 123 to 282 s each on 16 vCPUs (AMD EPYC, Intel Xeon).", "rev-vdW-DF2 relaxation of whole layers from a shifted start, with no symmetry, in the DFT code, 3 runs (17 to 19 atoms): 49 to 85 s each on 16 vCPUs (AMD EPYC).", "RPBE relaxation of a clean slab (16 atoms): 23 s on 16 vCPUs (AMD EPYC).", "RPBE relaxation of whole layers, with the search for lower states, in the DFT code, 3 runs (17 to 19 atoms): 124 to 392 s each on 16 vCPUs (AMD EPYC, Intel Xeon).", "RPBE relaxation of whole layers from a shifted start, with no symmetry, in the DFT code, 3 runs (17 to 19 atoms): 46 to 136 s each on 16 vCPUs (AMD EPYC).", "r²SCAN+rVV10 relaxation of whole layers, with the search for lower states, in the DFT code (19 atoms): 1,167 s on 16 vCPUs (AMD EPYC).", "r²SCAN+rVV10 relaxation of whole layers from a shifted start, with no symmetry, in the DFT code, 3 runs (19 atoms): 227 to 620 s each on 16 vCPUs (AMD EPYC, Intel Xeon).", "r²SCAN+rVV10 single point of a clean slab, with the search for lower states, in the DFT code (16 atoms): 161 s on 16 vCPUs (AMD EPYC).", "r²SCAN+rVV10 states of a free atom in the DFT code (1 atoms): 32 s on 8 vCPUs (AMD EPYC).", "r²SCAN+rVV10 relaxation of a bulk metal in the DFT code (1 atoms): 8 s on 8 vCPUs (AMD EPYC).", "PBEsol single point of a clean slab, with the search for lower states, in the DFT code (16 atoms): 175 s on 16 vCPUs (Intel Xeon).", "PBEsol states of a free atom in the DFT code (1 atoms): 14 s on 8 vCPUs (AMD EPYC).", "PBEsol relaxation of a bulk metal in the DFT code (1 atoms): 8 s on 8 vCPUs (AMD EPYC).", "rev-vdW-DF2 single point of a clean slab, with the search for lower states, in the DFT code (16 atoms): 163 s on 16 vCPUs (Intel Xeon).", "rev-vdW-DF2 states of a free atom in the DFT code (1 atoms): 27 s on 8 vCPUs (AMD EPYC).", "rev-vdW-DF2 relaxation of a bulk metal in the DFT code (1 atoms): 9 s on 8 vCPUs (AMD EPYC).", "RPBE single point of a clean slab, with the search for lower states, in the DFT code (16 atoms): 134 s on 16 vCPUs (AMD EPYC).", "RPBE states of a free atom in the DFT code (1 atoms): 16 s on 8 vCPUs (AMD EPYC).", "RPBE relaxation of a bulk metal in the DFT code (1 atoms): 8 s on 8 vCPUs (AMD EPYC)."]}